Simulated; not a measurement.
{"formula": "Ca3Sn2", "space_group": "P4_32_12", "property": "band gap", "method": {"name": "HSE06, without phonons or spin–orbit coupling, but for the values that name the coupling", "program": "dft", "known_error": "In our tests on 27 semiconductors to which it gave under 1 eV, HSE06 missed the measured gap by 0.2 eV on average."}, "notes": ["HSE06's band edges were sought on its k-mesh, at points where the ground state's bands lie at or near their edges, and where its own levels pointed to a narrower gap. So a place that symmetry doesn't fix is usually taken from those bands, and is only rough.", "The change that spin–orbit coupling makes to the gap is from HSE06 made self-consistent with it.", "Coordinates of k are in the reciprocal axes of the conventional cell."], "values": {"band_gap_eV": 0.49, "gap_type": "indirect", "valence_top_at": "near k = (0.43, 0.43, 0.33)", "conduction_bottom_at": "near k = (0.19, 0, 0)", "least_direct_gap_eV": 0.78, "least_direct_gap_at": "near k = (0.19, 0, 0)", "band_gap_with_spin_orbit_eV": 0.46, "least_direct_gap_with_spin_orbit_eV": 0.76}, "structure": {"cell": {"a": 6.118, "c": 16.172}, "sites": [["Ca", "4a", 0.1708, 0.1708, 0], ["Ca", "8b", 0.0957, 0.3489, 0.3875], ["Sn", "8b", 0.0978, 0.1861, 0.8009]], "relaxed_in": "r²SCAN", "starting_structure": "a guess, made by putting other elements into another crystal's structure, and relaxing or resizing it with learned potentials"}, "ground_state": {"method": "r²SCAN", "program": "dft", "energy_above_hull_meV_per_atom": 30, "band_gap_eV": 0.44, "band_gap_with_spin_orbit_eV": 0.42, "magnetic_order": "none"}, "run_times": {"this_property": ["HSE06 single point with band energies (20 atoms, 36 k-points, bands at 8 k-points): 81 s on 32 vCPUs (Intel Xeon).", "HSE06 single point with band energies (20 atoms, 9 k-points, bands at 2 k-points): 58 s on 16 vCPUs (Intel Xeon).", "HSE06+SOC single point with band energies (20 atoms, 9 k-points, bands at 2 k-points): 3.7 min on 32 vCPUs (Intel Xeon).", "Together these used 3.0 vCPU-hours."]}}